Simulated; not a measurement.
{"material": "P2₁/m ZrSe₃(001) on C2/c SrAl₄O₇(100)", "family": "junctions of semiconductors and insulators", "design": {"substrate": "SrAl4O7", "film": "ZrSe3", "fit": 1}, "method": "One abrupt interface between two stoichiometric slabs in vacuum, at 0 K, with the film strained to the substrate. Indices are on the axes of each space group's standard setting. Each crystal was relaxed beforehand in r²SCAN+rVV10 in VASP. The learned potential PET-MAD ranked its faces and endings, and with D3 chose the arrangement, and but for magnetic metals and some other magnets set the film's thinning and inner displacements and each slab's far face, which DFT holds as they are. r²SCAN+rVV10 in our DFT code (PAW, 480 eV, dipole correction) relaxed up to 6 Å on each side of the interface, and the same atoms of each slab alone, for up to three pairs of endings. The values are those of the pair with the highest work of separation less the cost of its two cuts, which is the potential's less what the bare slabs gain in DFT. Band edges are those of the unstrained bulk crystals in HSE06, plus any spin–orbit shift from r²SCAN in VASP, lined up by the atoms' potentials in each slab's middle, and followed to the interface along any field there.", "check_against_measurements": {"summary": "The valence offsets were compared with published measurements on 103 pairs, whatever face was measured, and the conduction offsets on 40, many of them derived from measured gaps. They were 0.91 and 0.93 eV off (root mean square). Half of the valence offsets were within 0.38 eV, but 19 missed by over 1 eV, and the worst by 3.9 eV. Sorted afterwards, those with a face that is said to be made neutral by a partly filled plane, or with a warning of a field, did no better than predicting no change, and those with a gap of over 6 eV were about 1.2 eV off. The work and the dipole are unchecked. About a fifth of the library was added after this comparison: most of its magnets, ordered alloys and semimetals, every crystal of over 24 atoms, and those with Pr, Nd or a noble gas.", "properties": {"valence offset": {"bar": "missed, with a mean error in a change of 0.92 eV, against a bar of 0.35 and 1.76 for predicting no change", "least_change_taken_as_resolved": "0.95 eV"}, "conduction offset": {"bar": "missed, with a mean error in a change of 0.70 eV, against a bar of 0.35 and 1.42 for predicting no change", "least_change_taken_as_resolved": "0.95 eV"}}}, "warnings": ["Nothing tests how far the two crystals would react in time, or whether this interface could be grown. Other faces, endings or oxygen contents can give very different values."], "caution": "Some of these results are doubtful; see the notes after them.", "substrate": {"formula": "SrAl4O7", "space_group": "C2/c", "lattice_lengths_A": [13.008, 9.011, 5.534], "face": "(100)", "cells_in_the_ending": 1, "outer_planes_before_relaxing": "SrO, Al₂O₄ at 1.5 Å, Al₂O₂ at 2.2 Å (the cut goes through a plane of Sr₂O₂, and leaves it partly filled, with SrO)", "on_the_relaxed_bare_face": "each element's outermost atom lies at a depth of 0.0 Å for O, 0.3 Å for Sr and 1.1 Å for Al", "hse06_gap_eV": 5.59, "r2scan_rvv10_gap_without_spin_orbit_coupling_eV": 4.42, "spin_orbit_coupling_included": true, "bare_ionisation_energy_eV": 6.31, "bare_electron_affinity_eV": 0.72}, "film": {"formula": "ZrSe3", "space_group": "P2_1/m", "lattice_lengths_A": [5.418, 3.761, 9.544], "face": "(001)", "cells_in_the_ending": 1, "outer_planes_before_relaxing": "Se₂, Zr at 1.7 Å, Se at 2.6 Å", "on_the_relaxed_bare_face": "each element's outermost atom lies at a depth of 0.0 Å for Se and 1.7 Å for Zr", "note": "The lattice lengths are the unstrained crystal's, and the bare levels the strained film's.", "hse06_gap_eV": 0.95, "r2scan_rvv10_gap_without_spin_orbit_coupling_eV": 0.56, "spin_orbit_coupling_included": true, "bare_ionisation_energy_eV": 5.59, "bare_electron_affinity_eV": 4.64}, "fit": "5 cells of ZrSe₃(001) on 2 of SrAl₄O₇(100), with [100] along [001], in 99.7 Å² and 264 atoms; the film is strained by +2.1% and −4.2% in the plane and +1.7% along its normal", "values": {"valence_offset_eV": 0.75, "conduction_offset_eV": -3.89, "work_of_separation_J_per_m2": 0.31, "shortest_distance_across_A": 2.95, "interface_dipole_eV": 0.03, "alignment": "straddling (type I), with the lower conduction edge in ZrSe₃ and the higher valence edge in ZrSe₃"}, "standard_errors": {}, "definitions": {"valence_offset_eV": "The film's valence edge less the substrate's.", "conduction_offset_eV": "The film's conduction edge less the substrate's.", "work_of_separation_J_per_m2": "The energy to part the interface into two relaxed slabs, with the film still strained.", "shortest_distance_across_A": "The shortest distance between an atom of the substrate and one of the film.", "interface_dipole_eV": "How far joining raises the film's levels against the substrate's, from where a common vacuum level puts them."}, "search": ["the learned potential PET-MAD, with D3's dispersion, relaxed 32 placings, and has a work of separation of 0.38 J/m² for this one", "SrAl₄O₇ ends, before relaxing and in one cell of its face, in SrO, Al₂O₄ at 1.5 Å, Al₂O₂ at 2.2 Å (the cut goes through a plane of Sr₂O₂, and leaves it partly filled, with SrO)", "ZrSe₃ ends, before relaxing and in one cell of its face, in Se₂, Zr at 1.7 Å, Se at 2.6 Å"], "other_endings": [], "bonding": "shortest distance across 2.95 Å (Se–O, the film's atom first); contacts within 1.17 times their covalent radii and 0.7 Å of both atoms' shortest: Se–Sr 4.0 per nm² at 3.25–3.60 Å", "structure": {"cell_A": [[5.534, 0.0, 0.0], [0.0, 18.023, 0.0], [0.0, 0.0, 60.48]], "symbols": "Sr O O O Al Al O O Al Al O O O O Al Al O O Al Al O O Sr Sr O O O O Al Al O O Al Al O O O O Al Al O O Al Al O O Sr Sr O O O O Al Al O O Al Al O O O O Al Al O O Al Al O O Sr O Sr O O O Al Al O O Al Al O O O O Al Al O O Al Al O O Sr Sr O O O O Al Al O O Al Al O O O O Al Al O O Al Al O O Sr Sr O O O O Al Al O O Al Al O O O O Al Al O O Al Al O O Sr O Se Se Zr Se Se Zr Se Se Se Se Zr Se Se Zr Se Se Se Se Zr Se Se Zr Se Se Se Se Zr Se Se Zr Se Se Se Se Zr Se Se Zr Se Se Se Se Zr Se Se Zr Se Se Se Se Zr Se Se Zr Se Se Se Se Zr Se Se Zr Se Se Se Se Zr Se Se Zr Se Se Se Se Zr Se Se Zr Se Se Se Se Zr Se Se Zr Se Se Se Se Zr Se Se Zr Se Se Se Se Zr Se Se Zr Se Se Se Se Zr Se Se Zr Se Se Se Se Zr Se Se Zr Se Se", "substrate_atoms": 144, "positions_from_the_learned_potential_A": [[4.38, 6.59, 7.53], [3.36, 8.81, 7.24], [0.37, 4.99, 8.36], [3.28, 4.5, 8.2], [2.05, 8.6, 8.5], [4.4, 0.75, 8.34], [2.35, 6.95, 8.85], [5.16, 2.24, 8.21], [1.94, 5.26, 8.98], [4.73, 3.77, 8.82], [0.23, 8.62, 8.95], [2.95, 0.81, 9.41], [1.82, 4.8, 10.7], [4.58, 3.91, 10.65], [0.21, 8.2, 10.84], [2.98, 0.79, 11.14], [5.22, 6.61, 11.31], [2.55, 2.28, 11.86], [0.23, 4.98, 11.51], [3.04, 3.9, 11.59], [1.74, 8.63, 11.56], [4.57, 0.25, 11.59], [0.55, 1.71, 13.08], [3.32, 7.3, 13.08], [0.55, 4.28, 13.08], [3.32, 4.73, 13.08], [2.1, 0.35, 14.57], [4.87, 8.66, 14.57], [3.67, 3.97, 14.6], [0.91, 5.04, 14.6], [4.22, 2.34, 14.65], [1.45, 6.68, 14.65], [3.67, 0.78, 15.18], [0.91, 8.23, 15.18], [2.08, 4.0, 15.46], [4.85, 5.01, 15.46], [3.58, 0.5, 16.95], [0.81, 8.51, 16.95], [1.99, 3.72, 17.23], [4.76, 5.29, 17.23], [1.45, 2.17, 17.76], [4.22, 6.84, 17.76], [1.99, 0.54, 17.81], [4.76, 8.47, 17.81], [3.56, 4.16, 17.84], [0.8, 4.86, 17.84], [2.35, 6.22, 19.33], [5.12, 2.79, 19.33], [2.35, 8.78, 19.33], [5.12, 0.23, 19.33], [3.92, 4.87, 20.83], [1.1, 4.26, 20.8], [5.43, 8.55, 20.91], [2.63, 0.6, 20.83], [0.44, 6.91, 21.08], [3.12, 2.21, 20.54], [5.45, 5.32, 21.56], [2.68, 3.7, 21.25], [3.84, 8.73, 21.71], [1.09, 0.59, 21.76], [5.43, 4.86, 23.42], [2.7, 3.68, 22.98], [3.71, 8.25, 23.42], [0.97, 0.71, 23.6], [3.31, 6.56, 23.51], [0.52, 2.24, 24.22], [3.61, 4.91, 23.89], [1.26, 3.73, 24.05], [5.29, 8.52, 24.03], [2.45, 0.04, 24.23], [1.27, 6.9, 24.86], [2.31, 4.69, 25.14], [4.38, 15.61, 7.53], [3.36, 17.82, 7.24], [0.37, 14.0, 8.36], [3.28, 13.52, 8.2], [2.05, 17.61, 8.5], [4.4, 9.76, 8.34], [2.35, 15.96, 8.85], [5.16, 11.25, 8.21], [1.94, 14.27, 8.98], [4.73, 12.78, 8.82], [0.23, 17.63, 8.95], [2.95, 9.83, 9.41], [1.82, 13.81, 10.7], [4.58, 12.92, 10.65], [0.21, 17.21, 10.84], [2.98, 9.8, 11.14], [5.22, 15.62, 11.31], [2.55, 11.29, 11.86], [0.23, 13.99, 11.51], [3.04, 12.91, 11.59], [1.74, 17.64, 11.56], [4.57, 9.26, 11.59], [0.55, 10.73, 13.08], [3.32, 16.31, 13.08], [0.55, 13.29, 13.08], [3.32, 13.75, 13.08], [2.1, 9.36, 14.57], [4.87, 17.67, 14.57], [3.67, 12.98, 14.6], [0.91, 14.05, 14.6], [4.22, 11.35, 14.65], [1.45, 15.69, 14.65], [3.67, 9.8, 15.18], [0.91, 17.24, 15.18], [2.08, 13.01, 15.46], [4.85, 14.02, 15.46], [3.58, 9.52, 16.95], [0.81, 17.52, 16.95], [1.99, 12.73, 17.23], [4.76, 14.3, 17.23], [1.45, 11.18, 17.76], [4.22, 15.85, 17.76], [1.99, 9.55, 17.81], [4.76, 17.49, 17.81], [3.56, 13.17, 17.84], [0.8, 13.87, 17.84], [2.35, 15.23, 19.33], [5.12, 11.8, 19.33], [2.35, 17.79, 19.33], [5.12, 9.24, 19.33], [3.91, 13.9, 20.83], [1.09, 13.26, 20.8], [5.45, 17.55, 20.91], [2.61, 9.63, 20.82], [0.44, 15.91, 21.05], [3.11, 11.24, 20.54], [5.45, 14.33, 21.56], [2.67, 12.73, 21.25], [3.86, 17.73, 21.73], [1.07, 9.62, 21.76], [5.4, 13.89, 23.41], [2.69, 12.72, 22.98], [3.76, 17.26, 23.45], [0.93, 9.75, 23.6], [3.3, 15.59, 23.61], [0.51, 11.28, 24.23], [3.6, 13.93, 23.91], [1.24, 12.78, 24.05], [5.36, 17.48, 24.03], [2.38, 9.01, 24.21], [1.36, 16.0, 25.08], [2.29, 13.69, 25.16], [3.33, 16.33, 53.24], [0.14, 16.34, 53.24], [4.5, 14.53, 51.56], [1.74, 14.54, 50.62], [4.5, 16.34, 49.55], [1.74, 16.34, 48.62], [0.55, 14.61, 46.94], [2.89, 14.45, 46.91], [4.61, 16.41, 43.64], [1.41, 16.26, 43.6], [0.23, 14.53, 41.93], [3.0, 14.53, 41.01], [0.23, 16.34, 39.91], [3.0, 16.34, 39.0], [1.81, 14.61, 37.32], [4.15, 14.45, 37.28], [0.33, 16.41, 34.02], [2.67, 16.26, 33.98], [1.49, 14.53, 32.31], [4.28, 14.53, 31.38], [1.51, 16.34, 30.3], [4.31, 16.36, 29.39], [2.96, 14.61, 27.91], [5.28, 14.47, 27.51], [3.33, 12.72, 53.24], [0.14, 12.74, 53.24], [4.5, 10.93, 51.56], [1.74, 10.93, 50.62], [4.5, 12.73, 49.55], [1.74, 12.73, 48.62], [0.55, 11.01, 46.94], [2.89, 10.85, 46.91], [4.61, 12.81, 43.64], [1.41, 12.65, 43.6], [0.23, 10.93, 41.93], [3.0, 10.93, 41.01], [0.23, 12.73, 39.91], [3.0, 12.73, 39.0], [1.81, 11.01, 37.32], [4.15, 10.85, 37.28], [0.33, 12.81, 34.02], [2.67, 12.65, 33.98], [1.49, 10.93, 32.31], [4.25, 10.94, 31.38], [1.48, 12.73, 30.29], [4.24, 12.72, 29.36], [3.13, 10.99, 27.59], [5.46, 10.9, 27.74], [3.33, 9.12, 53.24], [0.14, 9.13, 53.24], [4.5, 7.33, 51.56], [1.74, 7.33, 50.62], [4.5, 9.13, 49.55], [1.74, 9.13, 48.62], [0.55, 7.41, 46.94], [2.89, 7.25, 46.91], [4.61, 9.2, 43.64], [1.41, 9.05, 43.6], [0.23, 7.33, 41.93], [3.0, 7.32, 41.01], [0.23, 9.13, 39.91], [3.0, 9.13, 39.0], [1.81, 7.41, 37.32], [4.15, 7.25, 37.28], [0.33, 9.2, 34.02], [2.67, 9.05, 33.98], [1.49, 7.33, 32.31], [4.25, 7.33, 31.37], [1.48, 9.13, 30.29], [4.22, 9.16, 29.37], [3.1, 7.32, 27.67], [5.45, 7.34, 27.77], [3.33, 5.51, 53.24], [0.14, 5.53, 53.24], [4.5, 3.72, 51.56], [1.74, 3.72, 50.62], [4.5, 5.52, 49.55], [1.74, 5.52, 48.62], [0.55, 3.8, 46.94], [2.89, 3.64, 46.91], [4.61, 5.6, 43.64], [1.41, 5.44, 43.6], [0.23, 3.72, 41.93], [3.0, 3.72, 41.01], [0.23, 5.52, 39.91], [3.0, 5.52, 39.0], [1.81, 3.8, 37.32], [4.15, 3.64, 37.28], [0.33, 5.6, 34.02], [2.67, 5.44, 33.98], [1.49, 3.72, 32.31], [4.28, 3.71, 31.39], [1.48, 5.52, 30.3], [4.24, 5.49, 29.38], [2.98, 3.68, 27.86], [5.3, 3.76, 27.52], [3.33, 1.91, 53.24], [0.14, 1.92, 53.24], [4.5, 0.12, 51.56], [1.74, 0.12, 50.62], [4.5, 1.92, 49.55], [1.74, 1.92, 48.62], [0.55, 0.2, 46.94], [2.89, 0.04, 46.91], [4.61, 1.99, 43.64], [1.41, 1.84, 43.6], [0.23, 0.12, 41.93], [3.0, 0.12, 41.01], [0.23, 1.92, 39.91], [3.0, 1.92, 39.0], [1.81, 0.2, 37.32], [4.15, 0.04, 37.28], [0.33, 1.99, 34.02], [2.67, 1.84, 33.98], [1.49, 0.12, 32.31], [4.27, 0.13, 31.38], [1.51, 1.92, 30.29], [4.31, 1.92, 29.35], [3.16, 0.12, 27.66], [5.51, 0.11, 27.68]], "relaxed_positions_A": [[4.38, 6.59, 7.53], [3.36, 8.81, 7.24], [0.37, 4.99, 8.36], [3.28, 4.5, 8.2], [2.05, 8.6, 8.5], [4.4, 0.75, 8.34], [2.35, 6.95, 8.85], [5.16, 2.24, 8.21], [1.94, 5.26, 8.98], [4.73, 3.77, 8.82], [0.23, 8.62, 8.95], [2.95, 0.81, 9.41], [1.82, 4.8, 10.7], [4.58, 3.91, 10.65], [0.21, 8.2, 10.84], [2.98, 0.79, 11.14], [5.22, 6.61, 11.31], [2.55, 2.28, 11.86], [0.23, 4.98, 11.51], [3.04, 3.9, 11.59], [1.74, 8.63, 11.56], [4.57, 0.25, 11.59], [0.55, 1.71, 13.08], [3.32, 7.3, 13.08], [0.55, 4.28, 13.08], [3.32, 4.73, 13.08], [2.1, 0.35, 14.57], [4.87, 8.66, 14.57], [3.67, 3.97, 14.6], [0.91, 5.04, 14.6], [4.22, 2.34, 14.65], [1.45, 6.68, 14.65], [3.67, 0.78, 15.18], [0.91, 8.23, 15.18], [2.08, 4.0, 15.46], [4.85, 5.01, 15.46], [3.58, 0.5, 16.95], [0.81, 8.51, 16.95], [1.99, 3.72, 17.23], [4.76, 5.29, 17.23], [1.45, 2.17, 17.76], [4.22, 6.84, 17.76], [1.99, 0.54, 17.81], [4.76, 8.47, 17.81], [3.56, 4.16, 17.84], [0.8, 4.86, 17.84], [2.35, 6.22, 19.33], [5.12, 2.79, 19.33], [2.35, 8.78, 19.33], [5.12, 0.23, 19.33], [3.92, 4.88, 20.85], [1.1, 4.26, 20.81], [5.43, 8.55, 20.91], [2.64, 0.6, 20.82], [0.45, 6.91, 21.11], [3.12, 2.22, 20.55], [5.46, 5.32, 21.56], [2.68, 3.71, 21.25], [3.84, 8.72, 21.72], [1.09, 0.6, 21.76], [5.43, 4.87, 23.43], [2.71, 3.68, 22.98], [3.72, 8.27, 23.43], [0.96, 0.72, 23.6], [3.34, 6.57, 23.55], [0.52, 2.24, 24.24], [3.61, 4.91, 23.89], [1.26, 3.74, 24.06], [5.28, 8.56, 24.06], [2.43, 0.03, 24.23], [1.25, 6.91, 24.82], [2.31, 4.7, 25.15], [4.38, 15.61, 7.53], [3.36, 17.82, 7.24], [0.37, 14.0, 8.36], [3.28, 13.52, 8.2], [2.05, 17.61, 8.5], [4.4, 9.76, 8.34], [2.35, 15.96, 8.85], [5.16, 11.25, 8.21], [1.94, 14.27, 8.98], [4.73, 12.78, 8.82], [0.23, 17.63, 8.95], [2.95, 9.83, 9.41], [1.82, 13.81, 10.7], [4.58, 12.92, 10.65], [0.21, 17.21, 10.84], [2.98, 9.8, 11.14], [5.22, 15.62, 11.31], [2.55, 11.29, 11.86], [0.23, 13.99, 11.51], [3.04, 12.91, 11.59], [1.74, 17.64, 11.56], [4.57, 9.26, 11.59], [0.55, 10.73, 13.08], [3.32, 16.31, 13.08], [0.55, 13.29, 13.08], [3.32, 13.75, 13.08], [2.1, 9.36, 14.57], [4.87, 17.67, 14.57], [3.67, 12.98, 14.6], [0.91, 14.05, 14.6], [4.22, 11.35, 14.65], [1.45, 15.69, 14.65], [3.67, 9.8, 15.18], [0.91, 17.24, 15.18], [2.08, 13.01, 15.46], [4.85, 14.02, 15.46], [3.58, 9.52, 16.95], [0.81, 17.52, 16.95], [1.99, 12.73, 17.23], [4.76, 14.3, 17.23], [1.45, 11.18, 17.76], [4.22, 15.85, 17.76], [1.99, 9.55, 17.81], [4.76, 17.49, 17.81], [3.56, 13.17, 17.84], [0.8, 13.87, 17.84], [2.35, 15.23, 19.33], [5.12, 11.8, 19.33], [2.35, 17.79, 19.33], [5.12, 9.24, 19.33], [3.92, 13.9, 20.85], [1.1, 13.27, 20.81], [5.45, 17.56, 20.9], [2.62, 9.62, 20.82], [0.45, 15.92, 21.07], [3.12, 11.23, 20.55], [5.46, 14.34, 21.56], [2.68, 12.73, 21.26], [3.86, 17.73, 21.73], [1.07, 9.63, 21.76], [5.43, 13.9, 23.43], [2.7, 12.71, 22.98], [3.75, 17.27, 23.44], [0.93, 9.76, 23.6], [3.31, 15.59, 23.59], [0.51, 11.29, 24.25], [3.61, 13.93, 23.9], [1.26, 12.78, 24.06], [5.33, 17.51, 24.06], [2.38, 9.02, 24.21], [1.33, 15.98, 25.01], [2.31, 13.7, 25.16], [3.32, 16.33, 53.23], [0.13, 16.34, 53.23], [4.49, 14.53, 51.55], [1.73, 14.53, 50.62], [4.49, 16.33, 49.54], [1.73, 16.34, 48.61], [0.54, 14.61, 46.94], [2.88, 14.45, 46.9], [4.6, 16.41, 43.63], [1.4, 16.26, 43.6], [0.22, 14.53, 41.92], [2.99, 14.53, 41.0], [0.22, 16.33, 39.9], [2.99, 16.34, 38.99], [1.8, 14.61, 37.31], [4.14, 14.45, 37.28], [0.32, 16.41, 34.01], [2.66, 16.26, 33.97], [1.48, 14.53, 32.3], [4.27, 14.53, 31.38], [1.49, 16.34, 30.28], [4.29, 16.35, 29.38], [2.96, 14.58, 27.9], [5.29, 14.48, 27.54], [3.32, 12.72, 53.23], [0.13, 12.74, 53.23], [4.49, 10.93, 51.55], [1.73, 10.93, 50.62], [4.49, 12.73, 49.54], [1.73, 12.73, 48.61], [0.54, 11.01, 46.94], [2.88, 10.85, 46.9], [4.6, 12.8, 43.63], [1.4, 12.65, 43.6], [0.22, 10.93, 41.92], [2.99, 10.93, 41.0], [0.22, 12.73, 39.9], [2.99, 12.73, 38.99], [1.8, 11.01, 37.31], [4.14, 10.85, 37.28], [0.32, 12.8, 34.01], [2.66, 12.65, 33.97], [1.48, 10.93, 32.3], [4.24, 10.93, 31.39], [1.47, 12.72, 30.28], [4.24, 12.71, 29.36], [3.1, 10.95, 27.62], [5.44, 10.91, 27.7], [3.32, 9.12, 53.23], [0.13, 9.13, 53.23], [4.49, 7.32, 51.55], [1.73, 7.32, 50.62], [4.49, 9.12, 49.54], [1.73, 9.13, 48.61], [0.54, 7.4, 46.94], [2.88, 7.24, 46.9], [4.6, 9.2, 43.63], [1.4, 9.05, 43.6], [0.22, 7.32, 41.92], [2.99, 7.32, 41.0], [0.22, 9.12, 39.9], [2.99, 9.13, 38.99], [1.8, 7.4, 37.31], [4.14, 7.24, 37.28], [0.32, 9.2, 34.01], [2.66, 9.05, 33.97], [1.48, 7.32, 32.3], [4.24, 7.33, 31.37], [1.47, 9.13, 30.28], [4.23, 9.16, 29.36], [3.08, 7.31, 27.68], [5.44, 7.33, 27.75], [3.32, 5.51, 53.23], [0.13, 5.53, 53.23], [4.49, 3.72, 51.55], [1.73, 3.72, 50.62], [4.49, 5.52, 49.54], [1.73, 5.52, 48.61], [0.54, 3.8, 46.94], [2.88, 3.64, 46.9], [4.6, 5.59, 43.63], [1.4, 5.44, 43.6], [0.22, 3.72, 41.92], [2.99, 3.72, 41.0], [0.22, 5.52, 39.9], [2.99, 5.52, 38.99], [1.8, 3.8, 37.31], [4.14, 3.64, 37.28], [0.32, 5.59, 34.01], [2.66, 5.44, 33.97], [1.48, 3.72, 32.3], [4.26, 3.71, 31.39], [1.47, 5.52, 30.28], [4.23, 5.49, 29.38], [2.97, 3.68, 27.85], [5.31, 3.74, 27.54], [3.32, 1.91, 53.23], [0.13, 1.92, 53.23], [4.49, 0.11, 51.55], [1.73, 0.12, 50.62], [4.49, 1.91, 49.54], [1.73, 1.92, 48.61], [0.54, 0.19, 46.94], [2.88, 0.03, 46.9], [4.6, 1.99, 43.63], [1.4, 1.84, 43.6], [0.22, 0.11, 41.92], [2.99, 0.11, 41.0], [0.22, 1.91, 39.9], [2.99, 1.92, 38.99], [1.8, 0.19, 37.31], [4.14, 0.03, 37.28], [0.32, 1.99, 34.01], [2.66, 1.84, 33.97], [1.48, 0.11, 32.3], [4.25, 0.12, 31.39], [1.49, 1.91, 30.28], [4.28, 1.92, 29.35], [3.13, 0.11, 27.65], [5.48, 0.11, 27.68]], "largest_force_eV_per_A": 0.041}, "notes_on_the_results": {"warnings": ["SrAl₄O₇'s bare levels, and so the dipole, are those of its partly filled plane, and may be far from a real surface's. So may the line-up, where the crystals hardly bond."]}, "run_times": ["structure search with the learned potential PET-MAD and D3 (264 atoms): 885 s on 16 vCPUs (AMD EPYC).", "r²SCAN+rVV10 potentials and edges of a bulk crystal in our DFT code, 2 runs (8 to 24 atoms): 6 to 10 s each on 16 vCPUs (AMD EPYC).", "HSE06 band edges of a bulk crystal in our DFT code, 2 runs (8 to 24 atoms): 9 to 15 s each on 16 vCPUs (AMD EPYC).", "r²SCAN+rVV10 relaxation of a slab in our DFT code, 3 runs (120 to 264 atoms): 134 to 2,700 s each on 16 vCPUs (AMD EPYC, Intel Xeon).", "r²SCAN+rVV10 single point of a slab in our DFT code, 3 runs (120 to 264 atoms): 190 to 854 s each on 16 vCPUs (Intel Xeon)."]}